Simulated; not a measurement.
{"material": "P4/nmm WO₃(001) on I4₁/a SrZnF₄(001)", "family": "junctions of semiconductors and insulators", "design": {"substrate": "SrZnF4", "film": "WO3", "fit": 1}, "method": "One abrupt interface between two stoichiometric slabs in vacuum, at 0 K, with the film strained to the substrate. Indices are on the axes of each space group's standard setting. Each crystal was relaxed beforehand in r²SCAN+rVV10 in VASP. The learned potential PET-MAD ranked its faces and endings, and with D3 chose the arrangement, and but for magnetic metals and some other magnets set the film's thinning and inner displacements and each slab's far face, which DFT holds as they are. r²SCAN+rVV10 in our DFT code (PAW, 480 eV, dipole correction) relaxed up to 6 Å on each side of the interface, and the same atoms of each slab alone, for up to three pairs of endings. The values are those of the pair with the highest work of separation less the cost of its two cuts, which is the potential's less what the bare slabs gain in DFT. Band edges are those of the unstrained bulk crystals in HSE06, plus any spin–orbit shift from r²SCAN in VASP, lined up by the atoms' potentials in each slab's middle, and followed to the interface along any field there.", "check_against_measurements": {"summary": "The valence offsets were compared with published measurements on 103 pairs, whatever face was measured, and the conduction offsets on 40, many of them derived from measured gaps. They were 0.91 and 0.93 eV off (root mean square). Half of the valence offsets were within 0.38 eV, but 19 missed by over 1 eV, and the worst by 3.9 eV. Sorted afterwards, those with a face that is said to be made neutral by a partly filled plane, or with a warning of a field, did no better than predicting no change, and those with a gap of over 6 eV were about 1.2 eV off. The work and the dipole are unchecked. About a fifth of the library was added after this comparison: most of its magnets, ordered alloys and semimetals, every crystal of over 24 atoms, and those with Pr, Nd or a noble gas.", "properties": {"valence offset": {"bar": "missed, with a mean error in a change of 0.92 eV, against a bar of 0.35 and 1.76 for predicting no change", "least_change_taken_as_resolved": "0.95 eV"}, "conduction offset": {"bar": "missed, with a mean error in a change of 0.70 eV, against a bar of 0.35 and 1.42 for predicting no change", "least_change_taken_as_resolved": "0.95 eV"}}}, "known_limit": "Our DFT code often warns that a k-mesh, which is shifted off Γ, lacks the crystal's symmetry. For 107 bulk crystals with that warning, the HSE06 gaps were within 0.1 eV of VASP's. Its effect on the slabs is untested.", "warnings": ["Nothing tests how far the two crystals would react in time, or whether this interface could be grown. Other faces, endings or oxygen contents can give very different values."], "caution": "Some of these results are doubtful; see the notes after them.", "substrate": {"formula": "SrZnF4", "space_group": "I4_1/a", "lattice_lengths_A": [5.427, 5.427, 11.55], "face": "(001)", "cells_in_the_ending": 1, "outer_planes_before_relaxing": "F₂, SrZn at 1.0 Å, F₂ at 2.0 Å, F₂ at 2.9 Å", "on_the_relaxed_bare_face": "each element's outermost atom lies at a depth of 0.0 Å for F, 0.9 Å for Zn and 1.0 Å for Sr", "hse06_gap_eV": 7.66, "r2scan_rvv10_gap_without_spin_orbit_coupling_eV": 5.89, "spin_orbit_coupling_included": true, "bare_ionisation_energy_eV": 10.05, "bare_electron_affinity_eV": 2.4}, "film": {"formula": "WO3", "space_group": "P4/nmm", "lattice_lengths_A": [5.302, 5.302, 3.92], "face": "(001)", "cells_in_the_ending": 1, "outer_planes_before_relaxing": "O, WO₄ at 2.0 Å, W at 2.3 Å (the cut goes through a plane of O₂, and leaves it partly filled, with O)", "on_the_relaxed_bare_face": "each element's outermost atom lies at a depth of 0.0 Å for O and 1.7 Å for W", "note": "The lattice lengths are the unstrained crystal's, and the bare levels the strained film's.", "hse06_gap_eV": 1.66, "r2scan_rvv10_gap_without_spin_orbit_coupling_eV": 0.94, "spin_orbit_coupling_included": true, "bare_ionisation_energy_eV": 8.4, "bare_electron_affinity_eV": 6.74}, "fit": "1 cell of WO₃(001) on 1 of SrZnF₄(001), with [100] along [100], in 29.4 Å² and 90 atoms; the film is strained by +2.3% and +2.3% in the plane and −3.2% along its normal", "values": {"valence_offset_eV": 1.54, "conduction_offset_eV": -4.45, "work_of_separation_J_per_m2": 0.98, "shortest_distance_across_A": 2.01, "interface_dipole_eV": -0.11, "alignment": "straddling (type I), with the lower conduction edge in WO₃ and the higher valence edge in WO₃"}, "standard_errors": {}, "definitions": {"valence_offset_eV": "The film's valence edge less the substrate's.", "conduction_offset_eV": "The film's conduction edge less the substrate's.", "work_of_separation_J_per_m2": "The energy to part the interface into two relaxed slabs, with the film still strained.", "shortest_distance_across_A": "The shortest distance between an atom of the substrate and one of the film.", "interface_dipole_eV": "How far joining raises the film's levels against the substrate's, from where a common vacuum level puts them."}, "search": ["the learned potential PET-MAD, with D3's dispersion, relaxed 32 placings, and has a work of separation of 0.82 J/m² for this one", "SrZnF₄ ends, before relaxing and in one cell of its face, in F₂, SrZn at 1.0 Å, F₂ at 2.0 Å, F₂ at 2.9 Å", "WO₃ ends, before relaxing and in one cell of its face, in O, WO₄ at 2.0 Å, W at 2.3 Å (the cut goes through a plane of O₂, and leaves it partly filled, with O)"], "other_endings": [], "bonding": "shortest distance across 2.01 Å (W–F, the film's atom first); contacts within 1.17 times their covalent radii and 0.7 Å of both atoms' shortest: W–F 3.4 per nm² at 2.01 Å, O–Zn 3.4 per nm² at 2.11 Å, O–Sr 3.4 per nm² at 2.80 Å", "structure": {"cell_A": [[5.427, 0.0, 0.0], [0.0, 5.427, 0.0], [0.0, 0.0, 56.0]], "symbols": "F F Sr Zn F F F F Sr Zn F F F F Sr Zn F F F F Sr Zn F F F F Sr Zn F F F F Sr Zn F F F F Sr Zn F F O W O O O O W O O W O O O O W O O W O O O O W O O W O O O O W O O W O O O O W O O W O O O O W O", "substrate_atoms": 42, "positions_from_the_learned_potential_A": [[1.06, 4.15, 6.85], [4.37, 1.28, 6.85], [2.71, 2.71, 7.8], [5.43, 5.43, 7.75], [4.06, 4.49, 8.76], [1.38, 0.93, 8.75], [1.4, 3.59, 9.72], [4.04, 1.83, 9.72], [2.71, 5.42, 10.68], [5.43, 2.71, 10.69], [4.53, 4.09, 11.68], [0.9, 1.33, 11.68], [3.62, 1.35, 12.58], [1.8, 4.08, 12.58], [0.0, 0.0, 13.58], [2.71, 2.71, 13.58], [1.35, 1.8, 14.59], [4.08, 3.62, 14.59], [4.08, 0.91, 15.47], [1.35, 4.52, 15.47], [0.0, 2.71, 16.47], [2.71, 0.0, 16.47], [1.8, 1.37, 17.47], [3.62, 4.06, 17.47], [0.91, 4.06, 18.36], [4.52, 1.37, 18.36], [2.71, 2.71, 19.36], [0.0, 0.0, 19.36], [4.06, 4.52, 20.36], [1.37, 0.91, 20.36], [1.44, 3.5, 21.36], [4.23, 1.81, 21.16], [2.75, 0.07, 22.2], [5.42, 2.71, 22.42], [4.7, 4.38, 23.08], [1.27, 1.66, 23.67], [4.04, 1.68, 23.78], [1.82, 4.27, 24.05], [5.39, 0.02, 25.14], [2.65, 2.68, 24.91], [0.95, 3.43, 26.36], [3.86, 3.84, 25.74], [0.64, 3.81, 49.15], [0.64, 3.59, 47.47], [2.04, 2.36, 47.34], [4.67, 2.36, 47.33], [4.68, 5.14, 47.24], [2.02, 5.15, 47.25], [3.35, 0.91, 46.94], [0.65, 3.72, 45.25], [3.35, 1.04, 45.21], [0.65, 3.47, 43.47], [2.01, 2.34, 43.35], [4.72, 2.31, 43.36], [4.7, 5.02, 43.31], [1.98, 5.05, 43.32], [3.36, 0.76, 43.19], [0.63, 3.71, 41.47], [3.35, 1.0, 41.4], [0.65, 3.47, 39.67], [2.01, 2.34, 39.55], [4.72, 2.31, 39.57], [4.7, 5.02, 39.52], [1.98, 5.05, 39.52], [3.36, 0.76, 39.4], [0.63, 3.71, 37.68], [3.35, 1.0, 37.6], [0.65, 3.47, 35.88], [2.01, 2.34, 35.76], [4.72, 2.31, 35.77], [4.7, 5.02, 35.72], [1.98, 5.05, 35.73], [3.36, 0.76, 35.6], [0.63, 3.71, 33.88], [3.35, 1.0, 33.81], [0.65, 3.47, 32.08], [2.01, 2.34, 31.96], [4.72, 2.31, 31.98], [4.7, 5.02, 31.93], [1.98, 5.05, 31.93], [3.36, 0.75, 31.81], [0.54, 3.78, 30.09], [3.42, 0.94, 30.01], [0.61, 3.41, 28.34], [1.8, 2.12, 28.41], [4.57, 2.43, 28.16], [4.86, 5.17, 27.86], [2.13, 4.84, 28.18], [3.33, 0.72, 28.0], [3.04, 1.16, 26.3]], "relaxed_positions_A": [[1.06, 4.15, 6.85], [4.37, 1.28, 6.85], [2.71, 2.71, 7.8], [5.43, 5.43, 7.75], [4.06, 4.49, 8.76], [1.38, 0.93, 8.75], [1.4, 3.59, 9.72], [4.04, 1.83, 9.72], [2.71, 5.42, 10.68], [5.43, 2.71, 10.69], [4.53, 4.09, 11.68], [0.9, 1.33, 11.68], [3.62, 1.35, 12.58], [1.8, 4.08, 12.58], [0.0, 0.0, 13.58], [2.71, 2.71, 13.58], [1.35, 1.8, 14.59], [4.08, 3.62, 14.59], [4.08, 0.91, 15.47], [1.35, 4.52, 15.47], [0.0, 2.71, 16.47], [2.71, 0.0, 16.47], [1.8, 1.37, 17.47], [3.62, 4.06, 17.47], [0.91, 4.06, 18.36], [4.52, 1.37, 18.36], [2.71, 2.71, 19.36], [0.0, 0.0, 19.36], [4.06, 4.52, 20.36], [1.37, 0.91, 20.36], [1.44, 3.51, 21.36], [4.23, 1.81, 21.17], [2.75, 0.07, 22.19], [5.42, 2.71, 22.41], [4.68, 4.36, 23.1], [1.28, 1.66, 23.65], [4.04, 1.67, 23.78], [1.81, 4.27, 24.03], [5.39, 0.01, 25.13], [2.65, 2.69, 24.88], [0.92, 3.41, 26.34], [3.82, 3.85, 25.77], [0.62, 3.79, 49.14], [0.62, 3.57, 47.46], [2.02, 2.34, 47.33], [4.66, 2.34, 47.32], [4.66, 5.12, 47.23], [2.01, 5.13, 47.24], [3.34, 0.89, 46.93], [0.63, 3.7, 45.24], [3.33, 1.02, 45.2], [0.64, 3.45, 43.46], [2.0, 2.32, 43.34], [4.71, 2.29, 43.35], [4.68, 5.0, 43.3], [1.97, 5.03, 43.31], [3.34, 0.74, 43.18], [0.62, 3.69, 41.46], [3.34, 0.98, 41.38], [0.64, 3.45, 39.66], [2.0, 2.32, 39.54], [4.71, 2.29, 39.55], [4.68, 5.0, 39.51], [1.97, 5.03, 39.51], [3.34, 0.74, 39.38], [0.62, 3.69, 37.66], [3.34, 0.98, 37.59], [0.64, 3.45, 35.87], [2.0, 2.32, 35.75], [4.71, 2.29, 35.76], [4.68, 5.0, 35.71], [1.97, 5.03, 35.72], [3.34, 0.74, 35.59], [0.62, 3.69, 33.87], [3.34, 0.98, 33.79], [0.64, 3.45, 32.07], [2.0, 2.32, 31.95], [4.71, 2.29, 31.96], [4.68, 5.0, 31.92], [1.97, 5.03, 31.92], [3.35, 0.73, 31.79], [0.53, 3.76, 30.08], [3.4, 0.92, 29.99], [0.59, 3.4, 28.32], [1.8, 2.11, 28.38], [4.56, 2.4, 28.15], [4.85, 5.15, 27.86], [2.11, 4.83, 28.16], [3.32, 0.71, 27.98], [3.04, 1.16, 26.28]], "largest_force_eV_per_A": 0.028}, "notes_on_the_results": {"warnings": ["The slab of WO₃ carries a field, by which its levels are put 0.32 eV lower at the interface than in its middle. The values are less sure for that.", "WO₃'s bare levels, and so the dipole, are those of its partly filled plane, and may be far from a real surface's. So may the line-up, where the crystals hardly bond.", "The joined cell has rearranged, moving an atom of F in SrZnF₄ by 1.7 Å, and another search could end elsewhere."]}, "run_times": ["structure search with the learned potential PET-MAD and D3 (90 atoms): 366 s on 16 vCPUs (AMD EPYC).", "r²SCAN+rVV10 potentials and edges of a bulk crystal in our DFT code, 2 runs (8 to 12 atoms): 8 to 11 s each on 16 vCPUs (Intel Xeon).", "HSE06 band edges of a bulk crystal in our DFT code, 2 runs (8 to 12 atoms): 5 to 19 s each on 16 vCPUs (AMD EPYC).", "r²SCAN+rVV10 relaxation of a slab in our DFT code, 3 runs (42 to 90 atoms): 37 to 240 s each on 16 vCPUs (AMD EPYC, Intel Xeon).", "r²SCAN+rVV10 single point of a slab in our DFT code, 3 runs (42 to 90 atoms): 27 to 62 s each on 16 vCPUs (AMD EPYC, Intel Xeon)."]}